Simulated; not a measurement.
{"formula": "Y6In2BO", "space_group": "Fm-3m", "property": "Bader charges", "method": {"name": "r²SCAN, with Bader's analysis of the density", "program": "our DFT code", "known_error": "In our tests on over 100 crystals, our DFT code's and VASP's mean charges of an element differed by 0.01 e in the median, and by about 0.3 e at most, in perchlorates, where our DFT code's match a calculation with all the electrons."}, "notes": ["A Bader charge is not an oxidation state: in a salt it's usually smaller, and in an alloy it also counts how the atoms share the space.", "Our own script averages the atoms' charges, and gives any maximum of the density on a bond between two like atoms of a non-metal or metalloid to those atoms.", "Electrons between the atoms, as in an electride, count as an atom's unless the density has a maximum there."], "structure": {"cell": {"a": 9.825}, "sites": [["Y", "24e", 0.2511, 0, 0], ["In", "8c", 0.25, 0.25, 0.25], ["B", "4a", 0, 0, 0], ["O", "4b", 0.5, 0.5, 0.5]], "relaxed_in": "r²SCAN", "starting_structure": "a guess, made by putting other elements into another crystal's structure, and relaxing or resizing it with learned potentials"}, "values": {"mean_charges_e": {"Y": 1.48, "In": -2.36, "B": -2.59, "O": -1.59}, "mean_basin_volumes_Å3": {"Y": 18.1, "In": 46.3, "B": 22.4, "O": 13.9}}, "ground_state": {"method": "r²SCAN", "program": "our DFT code", "energy_above_hull_meV_per_atom": 0, "magnetic_order": "none"}, "run_times": {"this_property": ["Our DFT code, r²SCAN single point with Bader charges (10 atoms, 7×7×7 k-mesh): 12 s on 4 vCPUs (AMD EPYC)."]}}